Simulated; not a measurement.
{"series": "Wet etching by OH⁻, with 4 further water molecules: Si–NH₂, with NH₂ or OH on the centre", "what_changes": "the number of OH groups on the centre", "about": "These values are gathered from the members' own records, and the series may have further members that aren't given here. A pair of members is compared in the methods that have both. The methods disagree on it if two put it in opposite orders, each by more than any stated margin, and it's otherwise too close to tell if one is within that margin. Signs are counted likewise. A percentage is null where the mean size is within the margin. Agreement between methods doesn't show that they're right.", "quantities": [{"quantity": "the free-energy barrier at 25 °C, in kJ/mol, as the largest rise from the separate reactants, their complex or an intermediate", "methods_and_checks": ["Each cluster is a free molecule, whose name gives the bond that breaks after a dash, or as atoms 1 and 2 of its SMILES, and one step's rate isn't a film's etch rate. The functionals' values are def2-TZVPD single points by PySCF 2.15.1, in SMD water unless another continuum is named, on B3LYP-D4's structures, which a learned potential proposed, and with B3LYP-D4's vibrations. Any CCSD(T) is Psi4 1.11's DLPNO, with MP2's correction to the basis limit and ωB97M-V's solvation. The separate reactants are the cluster alone, and the etchant with its waters, each at 1 mol/L but for water, which is pure. Every method's barrier is along the path whose top is the lowest found by ωB97M-V, though it may start from a minimum beside that path, and every method's highest free energy is on that same path, which needn't be the lowest by the other methods. These calculations missed their check against measurements. ωB97M-V's barriers are 13 kJ/mol (17%) off on average for molecules in water, and order 49 of 53 clearly different pairs rightly, but its differences are about as far off as the measured ones are large. Against films' etch rates it's 27 kJ/mol (30%) off for Si, Ge and their compounds, and 44 (54%) too low for metals' oxides. It orders only 24 of 35 clear pairs of films rightly, and wrongly makes nitride faster than silica in dilute HF, and Ge slower than Si in H₂O₂.", "Water's own path also runs in such a bath, so a barrier above water's doesn't mean that this etchant slows the step."], "members": [{"member": "Si(NH₂)₃–NH₂", "note": "Associative.", "ωB97M-V": 67.2, "PBE0-D3(BJ)": 66.2, "r²SCAN-D4": 61.9, "LC-ωPBE-D3(BJ)": 71.4, "CCSD(T)": 73.5, "ωB97M-V in C-PCM": 71.4}, {"member": "Si(OH)₃–NH₂", "note": "Associative.", "ωB97M-V": 47.2, "PBE0-D3(BJ)": 54.7, "r²SCAN-D4": 53.4, "LC-ωPBE-D3(BJ)": 54.2, "CCSD(T)": 51.5, "ωB97M-V in C-PCM": 47.7}], "agreement": {"margin": 4.0, "all methods": {"on_each_member's_sign": {"agree": 2, "disagree": 0}, "on_each_pair's_order": {"agree": 1, "disagree": 0}}, "PBE0-D3(BJ) against ωB97M-V": {"on_each_member's_sign": {"agree": 2, "disagree": 0}, "on_each_pair's_order": {"agree": 1, "disagree": 0}, "mean_difference": 3.25, "mean_absolute_difference_as_percent_of_the_mean_size": 7.4, "mean_absolute_difference_in_changes_between_members_as_percent_of_their_mean_size": 42.5}, "r²SCAN-D4 against ωB97M-V": {"on_each_member's_sign": {"agree": 2, "disagree": 0}, "on_each_pair's_order": {"agree": 1, "disagree": 0}, "mean_difference": 0.45, "mean_absolute_difference_as_percent_of_the_mean_size": 10.1, "mean_absolute_difference_in_changes_between_members_as_percent_of_their_mean_size": 57.5}, "LC-ωPBE-D3(BJ) against ωB97M-V": {"on_each_member's_sign": {"agree": 2, "disagree": 0}, "on_each_pair's_order": {"agree": 1, "disagree": 0}, "mean_difference": 5.6, "mean_absolute_difference_as_percent_of_the_mean_size": 9.8, "mean_absolute_difference_in_changes_between_members_as_percent_of_their_mean_size": 14.0}, "CCSD(T) against ωB97M-V": {"on_each_member's_sign": {"agree": 2, "disagree": 0}, "on_each_pair's_order": {"agree": 1, "disagree": 0}, "mean_difference": 5.3, "mean_absolute_difference_as_percent_of_the_mean_size": 9.3, "mean_absolute_difference_in_changes_between_members_as_percent_of_their_mean_size": 10.0}, "ωB97M-V in C-PCM against ωB97M-V": {"on_each_member's_sign": {"agree": 2, "disagree": 0}, "on_each_pair's_order": {"agree": 1, "disagree": 0}, "mean_difference": 2.35, "mean_absolute_difference_as_percent_of_the_mean_size": 4.1, "mean_absolute_difference_in_changes_between_members_as_percent_of_their_mean_size": 18.5}}}, {"quantity": "the path's highest free energy above the separate reactants at 25 °C, in kJ/mol", "methods_and_checks": ["Each cluster is a free molecule, whose name gives the bond that breaks after a dash, or as atoms 1 and 2 of its SMILES, and one step's rate isn't a film's etch rate. The functionals' values are def2-TZVPD single points by PySCF 2.15.1, in SMD water unless another continuum is named, on B3LYP-D4's structures, which a learned potential proposed, and with B3LYP-D4's vibrations. Any CCSD(T) is Psi4 1.11's DLPNO, with MP2's correction to the basis limit and ωB97M-V's solvation. The separate reactants are the cluster alone, and the etchant with its waters, each at 1 mol/L but for water, which is pure. Every method's barrier is along the path whose top is the lowest found by ωB97M-V, though it may start from a minimum beside that path, and every method's highest free energy is on that same path, which needn't be the lowest by the other methods. These calculations missed their check against measurements. ωB97M-V's barriers are 13 kJ/mol (17%) off on average for molecules in water, and order 49 of 53 clearly different pairs rightly, but its differences are about as far off as the measured ones are large. Against films' etch rates it's 27 kJ/mol (30%) off for Si, Ge and their compounds, and 44 (54%) too low for metals' oxides. It orders only 24 of 35 clear pairs of films rightly, and wrongly makes nitride faster than silica in dilute HF, and Ge slower than Si in H₂O₂.", "Water's own path also runs in such a bath, so a barrier above water's doesn't mean that this etchant slows the step."], "members": [{"member": "Si(NH₂)₃–NH₂", "ωB97M-V": 67.2, "PBE0-D3(BJ)": 66.2, "r²SCAN-D4": 61.9, "LC-ωPBE-D3(BJ)": 71.4, "CCSD(T)": 73.5, "ωB97M-V in C-PCM": 71.4}, {"member": "Si(OH)₃–NH₂", "ωB97M-V": 47.2, "PBE0-D3(BJ)": 48.0, "r²SCAN-D4": 44.6, "LC-ωPBE-D3(BJ)": 54.2, "CCSD(T)": 51.5, "ωB97M-V in C-PCM": 42.5}], "agreement": {"margin": 4.0, "all methods": {"on_each_member's_sign": {"agree": 2, "disagree": 0}, "on_each_pair's_order": {"agree": 1, "disagree": 0}}, "PBE0-D3(BJ) against ωB97M-V": {"on_each_member's_sign": {"agree": 2, "disagree": 0}, "on_each_pair's_order": {"agree": 1, "disagree": 0}, "mean_difference": -0.1, "mean_absolute_difference_as_percent_of_the_mean_size": 1.6, "mean_absolute_difference_in_changes_between_members_as_percent_of_their_mean_size": 9.0}, "r²SCAN-D4 against ωB97M-V": {"on_each_member's_sign": {"agree": 2, "disagree": 0}, "on_each_pair's_order": {"agree": 1, "disagree": 0}, "mean_difference": -3.95, "mean_absolute_difference_as_percent_of_the_mean_size": 6.9, "mean_absolute_difference_in_changes_between_members_as_percent_of_their_mean_size": 13.5}, "LC-ωPBE-D3(BJ) against ωB97M-V": {"on_each_member's_sign": {"agree": 2, "disagree": 0}, "on_each_pair's_order": {"agree": 1, "disagree": 0}, "mean_difference": 5.6, "mean_absolute_difference_as_percent_of_the_mean_size": 9.8, "mean_absolute_difference_in_changes_between_members_as_percent_of_their_mean_size": 14.0}, "CCSD(T) against ωB97M-V": {"on_each_member's_sign": {"agree": 2, "disagree": 0}, "on_each_pair's_order": {"agree": 1, "disagree": 0}, "mean_difference": 5.3, "mean_absolute_difference_as_percent_of_the_mean_size": 9.3, "mean_absolute_difference_in_changes_between_members_as_percent_of_their_mean_size": 10.0}, "ωB97M-V in C-PCM against ωB97M-V": {"on_each_member's_sign": {"agree": 2, "disagree": 0}, "on_each_pair's_order": {"agree": 1, "disagree": 0}, "mean_difference": -0.25, "mean_absolute_difference_as_percent_of_the_mean_size": 7.8, "mean_absolute_difference_in_changes_between_members_as_percent_of_their_mean_size": 44.5}}}]}